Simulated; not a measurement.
{"reaction": "SiH2I2 + CH3OH → SiHI2OCH3 + H2", "what": "Protolysis in the gas: the CH3O of CH3OH takes the place of H on Si, and that leaves with its H.", "about": "One reaction of two uncharged molecules in the gas. The first is a precursor for atomic layer or chemical vapour deposition, a fragment of one or the product of its earlier exchanges, and the other a co-reactant, etchant, by-product or radical that it may meet. Such reactions run where doses overlap, and are only analogues of those on a surface. The reaction was listed by rule, so the same pair may react faster in another way, and its molecules may never have been made. Each is taken as a monomer, though some, such as BH3 and many of Al's, dimerise. Formulas show which atoms are joined, and no multiple bonds.", "method": {"program": "PySCF 2.15.1, in Gaussian basis sets with density fitting. Elements beyond Kr have scalar-relativistic core potentials, and lighter ones no relativity.", "search": "The learned potential OrbMol-v2 searched each molecule's shapes, conformers and spins. It sought the path from random guesses with the bonds half made, and by drawing the free molecules together, and followed each saddle down on both sides. Isomers of one complex are taken to interconvert freely.", "structures": "The lowest few forms of each molecule and the lowest path's saddles were relaxed in ωB97X-D3(BJ), in def2-TZVP with def2-SVP on C and H. So were that path's intermediates, and the reactants' complex and the deepest one where the potential binds them by over 34 kJ/mol, in one whole spin. That functional also gave the harmonic vibrations (by finite differences), the dipoles, the Mayer bond orders and the Hirshfeld charges, whose free atoms are spherical, spin-restricted Hartree–Fock ones.", "energies": "Single points on those structures in def2-TZVPD, with no counterpoise correction. ωB97M-V is the main method, and each molecule has the spin that is lowest in it. Open shells are unrestricted, and so is a singlet saddle, pair's complex or molecule with a partly filled d shell, where ωB97X-D3(BJ) finds that lower. Those states were tested for stability only in that functional, from which the others start. The d⁰ molecules of Cr, Ru and Os were tested too, unless a doubt says otherwise, but are taken as open shells only where all four functionals prefer that by 8 kJ/mol or more, since exact exchange favours it. Other singlet molecules are restricted and untested. r²SCAN has no exact exchange, and usually puts barriers too low. Spin–orbit coupling is left out, but for the levels of free O, OH and halogen atoms, which are from separate first-order PBE0 runs in our DFT code.", "CCSD(T)": "On restricted Hartree–Fock orbitals with a frozen core, in def2-TZVPP, plus MP2's change on going to def2-QZVPP. It isn't extrapolated to a complete basis. Transition metals' outer s and p shells, and the d shells of Ga to Br and In to I, are correlated in these valence bases with no counterpoise correction, which overbinds their saddles and complexes (by up to 26 kJ/mol, or 39%, in a few tests in MP2).", "thermal_terms": "Ideal gases at 1 bar, of rigid rotors with unscaled harmonic vibrations, each in one conformer. The entropy of modes under about 100 cm⁻¹ is damped by Grimme's formula. All the methods share these terms.", "rates": "Transition-state theory from the free reactants over each saddle, with Eckart's tunnelling. That is in series with their meeting, as hard spheres 5 Å across, and with the products' parting, by detailed balance with such a meeting (or for a single product, with its falling apart at kT/h). They're forward rates, in the limit of high pressure, with any complex in a steady state. An error of 10 kJ/mol changes one eightfold at 300 °C. The shared entropies' error can be tenfold too, and isn't in the spread."}, "known_errors": ["Against measurements on small molecules, ωB97M-V missed three of our five marks. Its reaction enthalpies are off by 7 kJ/mol on average (8%) in 27 cases with no transition metal, which passed, and by 20 (24%) in 14 with one, which missed. Its 16 rates of abstraction are off threefold on average, which passed. Its 12 other rates are off twentyfold, and their changes between like cases by 106%, which missed. The worst are its only two of transition metals: Ti(NMe2)4 with NH3 is ten million times too slow, for no known reason, and Fe(CO)4 with H2, which changes spin, 20,000 times too fast. Its 20 activation energies are off by 7 kJ/mol (42%), which missed. In that order CCSD(T), which lacks that Ti case, is off by 6%, 16%, elevenfold, eightfold and 21%. Four more cases have no calculated rate. Nearly all the rates are of silanes and germanes, and none is of Mo, W, Ru, Rh or Ir, nor of an exchange between centres, a silylation, an addition to an oxo or a transfer of O.", "In 47 random cases with a rate, most of them small, a separate search from other random starts gave one over ten times higher in 1 (2%), by 300,000 times, and over ten times lower in 2.", "DFT refines only the potential's lowest saddle for a stage, unless that fails. "], "molecules": {"SiH2I2": {"spin": "singlet", "reacting_bonds": ["Si–H 1.48 Å, order 0.94"], "charges_e": ["Si +0.24"], "dipole_D": 0.84, "symmetry_number": 2}, "CH3OH": {"spin": "singlet", "reacting_bonds": ["H–O 0.96 Å, order 0.98"], "dipole_D": 1.78, "symmetry_number": 1}, "SiHI2OCH3": {"spin": "singlet", "reacting_bonds": ["Si–O 1.62 Å, order 1.27"], "charges_e": ["Si +0.32"], "dipole_D": 1.32, "symmetry_number": 1}, "H2": {"spin": "singlet", "reacting_bonds": ["H–H 0.76 Å, order 1.00"], "dipole_D": 0.0, "symmetry_number": 2}}, "reaction_enthalpy_at_298_K_kJ_mol": {"ωB97M-V": -102.3, "PW6B95-D3(BJ)": -101.0, "PBE0-D3(BJ)": -94.0, "r²SCAN-D4": -106.3, "CCSD(T)": -102.5, "range": "12.3 kJ/mol, 12% of their mean size", "signs": "agree"}, "of_which_zero_point_kJ_mol": -16.6, "reaction_entropy_at_298_K_J_mol_K": -42.4, "ωB97M-V_reaction_free_energy_at_1_bar_kJ_mol": {"100 °C": -86.1, "200 °C": -81.7, "300 °C": -77.6, "400 °C": -73.6}, "paths": [{"whole_spin": "singlet", "tries": 192, "path": "The lowest found. A lower one may exist.", "stages": [{"saddle_between": "the reactants' complex and the products' complex, by descents in DFT", "imaginary_mode_cm-1": "1350i", "enthalpy_over_the_free_reactants_at_298_K_kJ_mol": {"ωB97M-V": 111.7, "PW6B95-D3(BJ)": 111.7, "PBE0-D3(BJ)": 104.6, "r²SCAN-D4": 99.4, "CCSD(T)": 117.7, "range": "18.3 kJ/mol, 17% of their mean size", "signs": "agree"}, "of_which_zero_point_kJ_mol": -5.0, "entropy_at_298_K_J_mol_K": -161.0, "parting": ["Si–H 1.71 Å, order 0.57", "H–O 1.14 Å, order 0.49"], "forming": ["Si–O 1.79 Å, order 0.77", "H–H 1.13 Å, order 0.35"], "other_bonds_between_the_two": ["Si–H 1.88 Å, order 0.18"], "charge_on_the_first_reactants_atoms_e": -0.16, "structure_Å": "I 0.00 0.00 0.00; Si -1.41 -0.37 -1.94; H -2.43 0.64 -2.26; H -0.28 0.48 -2.91; I -3.01 -2.05 -1.00; C -0.24 -2.85 -2.93; H 0.40 -2.88 -2.04; H 0.33 -3.13 -3.83; H -1.10 -3.52 -2.80; O -0.74 -1.52 -3.14; H -0.14 -0.57 -3.31"}]}], "rates": {"°C": [100, 200, 300, 400], "log10_rate_constant_cm3_per_molecule_and_s": {"ωB97M-V": [-29.9, -26.7, -24.6, -23.0], "PW6B95-D3(BJ)": [-29.9, -26.7, -24.6, -23.0], "PBE0-D3(BJ)": [-28.9, -25.9, -23.9, -22.5], "r²SCAN-D4": [-28.2, -25.4, -23.5, -22.1], "CCSD(T)": [-30.7, -27.4, -25.1, -23.5], "range": [2.5, 2.0, 1.6, 1.4]}, "ωB97M-V_log10_chance_per_collision": [-20.5, -17.4, -15.3, -13.8], "ωB97M-V_limited_at_300_°C_by": "a saddle", "ωB97M-V_tunnelling_factor_at_the_highest_saddle": [4.3, 2.2, 1.7, 1.5]}, "run_times": ["search over shapes, conformers and spins, with the learned potential OrbMol-v2, 4 runs (2 to 9 atoms): 12 to 22 s each on 4 vCPUs (AMD EPYC, Intel Xeon).", "ωB97X-D3(BJ) relaxations and vibrations, and single points in four functionals, in PySCF, 3 runs (2 to 6 atoms): 8 to 118 s each on 4 vCPUs (AMD EPYC).", "ωB97X-D3(BJ) relaxations and vibrations, and single points in four functionals, in PySCF (9 atoms): 239 s on 8 vCPUs (AMD EPYC).", "search for a reaction's path, with the learned potential OrbMol-v2, 2 runs (11 atoms): 207 to 400 s each on 16 vCPUs (AMD EPYC).", "ωB97X-D3(BJ) saddle search and vibrations, and single points in four functionals, in PySCF (11 atoms): 802 s on 8 vCPUs (AMD EPYC).", "CCSD(T) in a triple-zeta basis, and MP2 in that and a quadruple-zeta one, in PySCF, 2 runs (9 to 11 atoms): 730 to 1,099 s each on 16 vCPUs (AMD EPYC, Intel Xeon).", "CCSD(T) in a triple-zeta basis, and MP2 in that and a quadruple-zeta one, in PySCF (5 atoms): 122 s on 8 vCPUs (AMD EPYC).", "CCSD(T) in a triple-zeta basis, and MP2 in that and a quadruple-zeta one, in PySCF, 2 runs (2 to 6 atoms): 4 to 21 s each on 4 vCPUs (AMD EPYC)."]}